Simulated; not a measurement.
{"film": "amorphous In–Ga–Zn oxide (In:Ga:Zn = 4:2:3)", "defect": "an added N₂ molecule", "series": "N₂ molecules in amorphous In–Ga–Zn oxide (In:Ga:Zn = 4:2:3), from site to site", "method": "Plane-wave PAW DFT in our DFT code, at the one k-point (¼, ¼, ¼) and at the film's own fixed lattice. r²SCAN found the structures, with the middle of a smooth cutoff at 330 eV in the searches and then at 540 eV. HSE06, DD-PBE0 and HISS are single points at those structures, at 510 eV. DD-PBE0 has 1/ε∞ = 0.267 of exact exchange, by the film's calculated ε∞, and HISS is a double range-separated hybrid. An even number of electrons was relaxed without spin, and then tested for a lower magnetic state in r²SCAN, but not in the hybrids. \"HSE06, relaxed\" is no single point, but has each structure converged again in HSE06. At each charge DFT relaxed starting structures about the site. Where a first round of those gave a form of the wanted sort, with an even number of electrons, a learned potential proposed more. The lowest form of that sort was taken, which needn't be the lowest in the cell. Where hops were searched, it then settled, step by step, into any lower minimum that it reaches with its charge kept, either over less than 0.2 eV or, if that minimum is no hop away, by a way no higher than its lowest hop. The film wasn't annealed about it. Only whole, neutral N₂ was searched. The first starts lay within about 3.5 Å of the chosen O, and were followed wherever they relaxed to. No dispersion correction was added, which would lower a molecule's energy in the film. Its turning and rattling are treated as harmonic vibrations, which is crude in a wide void. A formation energy counts from the free molecule at rest. The edges are from a 2×2×2 mesh through Γ. Electrons that spread over more than a quarter of the atoms are the band's, and give no value. Atoms' charges and spins, lengths and harmonic wavenumbers are r²SCAN's, the last with all but the defect's own atoms held. A free energy adds the ideal gases, those atoms' modes and an O₂'s spin states, less the chosen O's three modes for each O of the film that those atoms include or replace, and no other change in the film's vibrations or edges. To see whether the glass itself had relaxed, each of r²SCAN's forms was undone and relaxed, which can miss a gain. A form one hop away wasn't, and may include one. It's the end of a hop that was recorded, and others may end lower. In, Ga and Zn count as bonded to O, F or N within 2.65, 2.35 and 2.5 Å, and to Cl within 0.35 more. Two anions are bonded within 2.1 Å, or 2.3 with Cl. A metal's count of O leaves out an added O₂. Its bond to O is broken or made if it passes that length by 0.15 Å on both sides. Coordinates are in Å from the middle of the defect's anions, or from the O that has most of a lone hole, as are a form's distances to the chosen site and to other forms. The film's change leaves out any atom that is added or taken out, with its bonds.", "film's_making": "The film is modelled by 6 cubic, periodic and stoichiometric cells of 168 atoms, with no surface and no hydrogen of their own. A learned potential cooled each from a melt, at 10 K/ps from 1,900 to 700 K, at no pressure. 2 more of this film's cells were dropped for beginning to crystallise. r²SCAN relaxed the cells to zero pressure, though a cube keeps a shear stress of about 1 GPa, and aged them: it put a vacancy (neutral, and +2) or a proton at each O, or a hydride beside each metal atom, relaxed, undid that and relaxed again, and kept any form that was over 0.04 eV lower with no O–O or metal–metal bond. A wider search can still find lower ones. A sputtered or ALD film isn't made so, and its structure may differ.", "known_errors": "At 30 sites of ten such defects in three compositions, r²SCAN's search was repeated with up to twice the starts and other random shakes. Of their 55 forms, 51 kept their energy within 0.05 eV. The other four differed by 0.3 to 0.5 eV (20 to 35% of r²SCAN's mean gap), two each way, so a search can miss a lower form. In cells four times as large, relaxed again in r²SCAN at the lower cutoff and with no new search, 55 formation energies moved by 0.13 eV, and 39 levels by 0.12 (root mean squares; both about 9% of that gap). Those of charged added O, of two holes and of two trapped electrons moved by up to 0.5. At the same structures, 16 r²SCAN levels differed in VASP by 0.04 eV, and 47 formation energies by 0.08 (root mean squares; 3 and 6% of that gap).", "lab_check": "No energy or level of this defect in an amorphous film was compared with a measurement, so those and their trends with composition are unchecked.", "cell": {"atoms": "In32 Ga16 Zn24 O96", "side_Å": 12.91, "film's_density_g/cm³": 6.04}, "site": "cell 5, site 77, an O that was chosen beside its cell's widest void", "cell's_gap_eV": {"r²SCAN": 1.12, "HSE06": 2.2, "DD-PBE0": 3.06, "HISS": 3.15, "HSE06, relaxed": 2.27}, "charges": [{"charge": "0", "starting_structures": "27", "it_is": "an N₂ molecule", "bonds": ["N–N at 1.095 Å"], "its_anions": [{"atom": "N", "its_metals_(and_how_many_O_each_has)": "Zn at 2.42 Å (4 O)", "Bader_charge_e": -0.04}, {"atom": "N", "its_metals_(and_how_many_O_each_has)": "Zn at 2.27 Å (4 O)", "Bader_charge_e": -0.07}], "from_the_chosen_site_Å": 2.38, "film's_change": {"furthest_move": "In by 0.51 Å", "move_over_0.5_Å": "1 In", "bonds_broken": "2 In–O", "bonds_made": "1 In–O"}, "atoms_within_3.5_Å_xyz": "N 0.04 -0.54 -0.07; N -0.04 0.54 0.07; O 2.36 1.12 0.60; O -2.31 -1.28 -0.49; O 1.44 -0.69 -2.19; O -0.97 1.48 -2.10; Zn 0.28 2.31 1.45; Zn -1.21 -2.48 0.68; O 1.27 -1.41 2.16; Ga 2.65 -0.60 1.34; O -1.77 2.07 1.37; In -2.97 0.15 1.01; In 2.60 1.01 -1.52; O -1.88 -1.30 2.27; Zn -0.19 -0.72 3.29; In 1.80 -2.67 -1.21; O 0.29 -3.45 0.03; O -0.04 1.21 3.26", "its_own_atoms'_wavenumbers_cm⁻¹": [2366, 311, 255, 246, 192, 171], "formation_energy_eV": {"r²SCAN": 1.31, "HSE06": 1.7, "DD-PBE0": 1.66, "HISS": 1.52, "HSE06, relaxed": 1.69}, "to_add_for_a_free_energy_eV": {"against": "1 bar of N₂", "100 °C": 0.64}}], "note_on_the_runs": "A run of rough relaxations has up to four, with the time of all and the steps of the longest.", "run_times": ["rough r²SCAN relaxations of a search, in our DFT code, 8 runs (168 to 170 atoms): 88 to 1,953 s each on 4 vCPUs (AMD EPYC, Intel Xeon).", "relaxations with a learned potential, and not DFT (170 atoms): 11 s on one shared H100.", "r²SCAN relaxation and single point, in our DFT code, 3 runs (168 to 170 atoms): 229 to 748 s each on 8 vCPUs (AMD EPYC, Intel Xeon).", "single points in HSE06, DD-PBE0, HISS, with the search for lower states, in our DFT code (170 atoms): 41 s on one H100.", "HSE06 relaxation and single point, in our DFT code (170 atoms): 23 s on one H100.", "r²SCAN force constants by finite differences, in our DFT code, 2 runs (168 to 170 atoms): 168 to 340 s each on 8 vCPUs (AMD EPYC).", "the molecule N₂ in each method, with its modes, in our DFT code (2 atoms): 489 s on 8 vCPUs (Intel Xeon).", "rough r²SCAN relaxations of a search, in our DFT code (168 atoms): 48 s on 8 vCPUs (AMD EPYC).", "single points in HSE06, DD-PBE0, HISS, with the search for lower states, in our DFT code (168 atoms): 76 s on one H200.", "HSE06 relaxation and single point, in our DFT code (168 atoms): 23 s on one H200.", "single points in r²SCAN, HSE06, DD-PBE0, HISS, with the search for lower states, in our DFT code (168 atoms): 124 s on one H200.", "single points in HSE06, with the search for lower states, in our DFT code (168 atoms): 43 s on one H200."]}